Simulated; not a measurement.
{"formula": "Cs3ScTa2O8", "space_group": "P-3m1", "property": "effective masses", "method": {"name": "r²SCAN without spin–orbit coupling or phonons, as the bare bands' conductivity masses, averaged over each edge's carriers at 300 K", "program": "The DFT code and BoltzTraP2 26.3.1", "known_error": "We have no test on bands as narrow as its holes', whose masses depend strongly on the functional, and whose real carriers often hop as small polarons, while in our tests the electrons' masses of 12 semiconductors were 8% off HSE06's."}, "notes": ["A carrier's mass is the harmonic mean over directions.", "The distance to the next band is the least at one k-point, among the states within 0.1 eV of the edge.", "Spin–orbit coupling on its heavy atoms can change the masses markedly.", "Coordinates of k are in the reciprocal axes of the conventional cell.", "The remaining notes are on the crystal's structure and ground state.", "In a wide-gap oxide of Ti, V, Nb, Ta, Mo or W, the gap in r²SCAN is typically 0 to 15% below the measured edge of absorption, by our tests."], "values": {"electron_mass_mₑ": 1.4, "electron_masses_by_direction_mₑ": {"in the ab plane": 1.0, "along c": 13}, "electron_density_of_states_mass_mₑ": 2.9, "effective_density_of_conduction_states_at_300_K_per_cm3": 1.2e+20, "conduction_bottom_at": "Γ", "distance_to_the_next_conduction_band_eV": 0.0, "hole_mass_mₑ": 3.9, "hole_masses_by_direction_mₑ": {"in the ab plane": 4.3, "along c": 3.2}, "hole_density_of_states_mass_mₑ": 13, "effective_density_of_valence_states_at_300_K_per_cm3": 1.2e+21, "valence_top_at": "near k = (0.34, 0, 0.17)", "distance_to_the_next_valence_band_eV": 0.0}, "structure": {"cell": {"a": 6.128, "c": 8.407}, "sites": [["Cs", "1a", 0, 0, 0], ["Cs", "2d", "1/3", "2/3", 0.2634], ["Sc", "1b", 0, 0, 0.5], ["Ta", "2d", "1/3", "2/3", 0.7101], ["O", "2d", "1/3", "2/3", 0.9251], ["O", "6i", 0.1653, 0.8347, 0.6436]], "relaxed_in": "r²SCAN", "starting_structure": "a guess, made by putting other elements into a known structure and scaling its cell"}, "ground_state": {"method": "r²SCAN", "program": "dft", "energy_above_hull_meV_per_atom": 59, "magnetic_order": "none"}, "notes_on_the_results": {"notes": ["Two bands meet at the conduction bottom, to within 5 meV."]}, "run_times": {"this_property": ["r²SCAN single point with band energies, 2 runs (14 atoms, 36 k-points): 6 s (bands at 1 k-point) and 10 s (bands at 31 k-points) on 4 vCPUs (Intel Xeon).", "r²SCAN single point with band energies, 4 runs (14 atoms, 36 k-points): from 8 s (bands at 245 k-points) to 33 s (bands at 320 k-points) on 16 vCPUs, summing to 87 s.", "BoltzTraP2, band interpolation and Boltzmann transport (14 atoms, 8 bands, 442 irreducible k-points): 8 s on 4 vCPUs (Intel Xeon).", "Together these used 25 vCPU-minutes."]}}